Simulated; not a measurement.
{"property": "nucleation of a metal on a surface: a small cluster, flat against heaped", "metal": "Fe", "atoms": 4, "substrate": "α-cristobalite SiO₂(101) with 4.9 single silanols per nm²", "series": ["Fe clusters on α-cristobalite SiO₂(101) with 4.9 single silanols per nm², by the number of atoms", "Clusters of 4 atoms on α-cristobalite SiO₂(101) with 4.9 single silanols per nm², by the metal", "Clusters of 4 Fe atoms, by the substrate"], "slab": "The slab was cut from the bulk crystal, with two sheets of tetrahedra. Its lowest layers are held at the bulk's places, and their cut bonds are capped with H. Its top was annealed with the learned potential PET-MAD-S 1.6, and r²SCAN+rVV10 then chose among several forms. Its cell has 112 atoms.", "method": "Plane-wave PAW DFT, with a dipole correction, a 2×2 k-mesh and 0.03 eV of Gaussian smearing, from which the energies are extrapolated to none. r²SCAN+rVV10 (cutoff 570 eV) chose the structures. PBEsol (510 eV) and rev-vdW-DF2 (510 eV) relaxed those again wherever they give a value, with no wider search. All are on r²SCAN+rVV10's lattice. HSE06+D3(BJ) (510 eV) gives single points on r²SCAN+rVV10's structures. In the DFT code each final energy had a search for lower electronic states with collinear spins, which doesn't try every magnetic order. There is no spin–orbit, zero-point or thermal term, and no vibrations were calculated. The free atom is in each method's lowest state, which needn't be the real atom's.", "search": "The learned potentials PET-MAD-S v1.6.0 and PET-OMat-S v1.0.0 (with D3) and a third one relaxed 470 random, grown and altered starts, and any that split or came within 4.3 Å of its periodic image was dropped. r²SCAN+rVV10 at 450 eV on a 1×1 k-mesh shifted off Γ began to relax 22 of their low structures, and went on with 9, of which 5 had the full settings. A potential also chose some of the relaxations' steps, but every structure here ends on DFT's own forces (at most 0.06 eV/Å, or 0.08 in the other relaxed methods).", "definitions": "A cluster is heaped if an atom sits on top of others, or stands over 1.2 Å above one and clearly further from the slab, so an upright one counts. Any other is called flat, and can be tilted, puckered or even three-dimensional. Either may be a saddle. One under which a bond of the slab has parted counts apart, as reacted. Reactions, alloying and defects weren't searched for. But for their difference, the energies are of the lower of flat and heaped, and a positive binding is a gain.", "known_errors": "This method missed our own marks against measurements. In r²SCAN+rVV10, dimers' binding on metals had a median error of 47% (0.09 eV; always guessing the measured median gives 34%), too strong in 6 of 14, with the right sign in 10 of 11 changes over 0.1 eV. Lone atoms' binding, nearly all on metals, had a median error of 26% (0.53 eV; always guessing the measured median gives 15%), too strong in 21 of 26, with the right sign in 48 of 62 changes over 0.1 eV. Whether the flat cluster of six is the lower gave the observed wetting in 50 of 59 pairs, and wrongly said 'wets' in 9 and 'does not wet' in 0, while guessing that metals alone are wetted gets 50. No nitride, silica or passivated face was among these. A search of twice the effort from another seed, on 25 random pairs of this sort, ended over 0.1 eV lower for 8 of 129 structures and as much higher for 1 (by at most 1.2 eV, or 11% of that one's binding against free atoms). It found 6 forms that the first hadn't, and missed 3. With a denser mesh (and a metal one layer thicker) or a wider sheet, the binding per atom of 12 clusters of four against free atoms moved by at most 0.09 eV (2%). Heaped less flat moved by at most 0.11 eV (10% of its mean size), but for one case whose new search missed the lowest heap, by 2.0 eV.", "doubts": ["Some of these results are doubtful; see the notes after them."], "energies_eV": {"heaped less flat, for the whole cluster (positive if flat is lower)": {"r²SCAN+rVV10": -0.57, "PBEsol": -0.78, "rev-vdW-DF2": -0.68, "HSE06+D3(BJ)": -0.25}, "binding per atom, against lone adatoms": {"r²SCAN+rVV10": 1.39, "PBEsol": 2.1, "rev-vdW-DF2": 1.81, "HSE06+D3(BJ)": 0.82}, "binding of the last atom, against a lone adatom": {"r²SCAN+rVV10": 2.33, "PBEsol": 3.4, "rev-vdW-DF2": 2.95}, "energy per atom over the bulk metal": {"r²SCAN+rVV10": 2.68, "PBEsol": 2.79, "rev-vdW-DF2": 2.57}, "binding per atom, against free atoms": {"r²SCAN+rVV10": 2.2, "PBEsol": 2.86, "rev-vdW-DF2": 2.47, "HSE06+D3(BJ)": 1.4}, "binding against two clusters, of 2 and 2 atoms": {"r²SCAN+rVV10": 3.08, "PBEsol": 3.2, "rev-vdW-DF2": 2.86, "HSE06+D3(BJ)": 2.36}}, "agreement_on_the_sign": {"heaped less flat, for the whole cluster (positive if flat is lower)": "all 4 methods agree", "binding per atom, against lone adatoms": "all 4 methods agree"}, "reacted_over_the_lowest_intact_in_r²SCAN+rVV10_eV": -1.81, "structures_in_r²SCAN+rVV10": {"surface_cell_ang": [[12.86, 0.0], [-2.05, 12.69]], "flat": {"shape": "planar", "raised_atoms": 0, "distances_between_neighbours_ang": [2.27, 2.27, 2.31, 2.32, 2.44], "each_atom's_nearest_in_the_slab_ang": ["H 2.92, O 3.35", "H 2.69", "O 2.11", "O 2.24"], "heights_over_the_clean_slab's_highest_atom_but_H_ang": [1.78, 1.49, 1.51, 1.72], "largest_move_of_a_slab_atom_but_H_ang": 0.34, "bader_charge_e": 0.19, "atoms'_Hirshfeld_moments_muB": [3.7, 3.5, 3.3, 3.3], "moment_of_the_cell_muB": 14.0, "highest_filled_and_lowest_empty_level_on_the_mesh_from_the_vacuum_eV": [-4.05, -3.14], "binding_within_the_cluster_lifted_off_and_frozen_eV": 6.91, "binding_of_that_frozen_cluster_to_the_slab_eV": 1.32, "distance_to_its_periodic_image_ang": 9.0, "atoms_from_its_middle_ang": ["Fe 1.93 0.05 0.16", "Fe 0.01 1.21 -0.14", "Fe -1.94 -0.05 -0.11", "Fe 0.00 -1.22 0.09"], "nearest_slab_atoms_ang": ["O -3.41 0.52 -1.52", "O 0.27 -2.72 -1.55", "H 2.03 2.64 -1.18", "H -4.33 0.27 -1.36", "H 0.57 -3.62 -1.38", "H -2.52 -2.77 -1.47", "Si 0.56 -2.07 -3.04", "O 1.86 -1.13 -2.98", "Si -3.15 1.16 -3.03"]}, "heaped": {"shape": "three-dimensional", "raised_atoms": 1, "distances_between_neighbours_ang": [2.23, 2.35, 2.35, 2.36, 2.37, 2.38], "each_atom's_nearest_in_the_slab_ang": ["O 2.06", "H 3.20", "H 3.20", "O 2.10"], "heights_over_the_clean_slab's_highest_atom_but_H_ang": [1.06, 2.1, 3.13, 1.07], "largest_move_of_a_slab_atom_but_H_ang": 0.49, "bader_charge_e": 0.18, "atoms'_Hirshfeld_moments_muB": [3.0, 3.8, 3.8, 3.1], "moment_of_the_cell_muB": 14.0, "highest_filled_and_lowest_empty_level_on_the_mesh_from_the_vacuum_eV": [-3.67, -2.94], "binding_within_the_cluster_lifted_off_and_frozen_eV": 7.62, "binding_of_that_frozen_cluster_to_the_slab_eV": 1.18, "distance_to_its_periodic_image_ang": 10.9, "atoms_from_its_middle_ang": ["Fe 1.09 -0.39 -0.78", "Fe -0.88 -1.13 0.26", "Fe 0.44 0.52 1.29", "Fe -0.65 1.00 -0.77"], "nearest_slab_atoms_ang": ["O 2.52 -1.12 -2.08", "O -1.62 2.21 -2.18", "H 1.55 1.99 -1.32", "H 3.47 -1.00 -1.87", "H -1.70 3.17 -2.05", "O -0.77 0.30 -3.81", "Si -1.69 1.61 -3.73", "H -2.87 -3.30 -0.98", "Si 2.18 -1.61 -3.62", "O 2.20 2.67 -1.65"]}, "reacted": {"shape": "three-dimensional", "distances_between_neighbours_ang": [2.21, 2.21, 2.34, 2.37, 2.4, 2.43], "each_atom's_nearest_in_the_slab_ang": ["H 1.75, O 1.84", "O 2.10", "H 2.99", "H 1.77, O 2.06"], "heights_over_the_clean_slab's_highest_atom_but_H_ang": [1.31, 1.25, 3.22, 1.71], "slab_bonds_parted": {"H–O": 1}, "largest_move_of_a_slab_atom_but_H_ang": 0.75, "bader_charge_e": 1.25, "atoms'_Hirshfeld_moments_muB": [3.0, 3.0, 3.0, 2.9], "moment_of_the_cell_muB": 12.0, "highest_filled_and_lowest_empty_level_on_the_mesh_from_the_vacuum_eV": [-3.35, -2.58], "distance_to_its_periodic_image_ang": 10.6, "atoms_from_its_middle_ang": ["Fe -1.02 -0.87 -0.56", "Fe 1.29 -0.12 -0.62", "Fe 0.31 -0.27 1.35", "Fe -0.59 1.26 -0.17"], "nearest_slab_atoms_ang": ["H -2.15 0.42 -0.21", "O -1.08 -1.97 -2.04", "O -1.15 2.50 -1.71", "O 2.75 -1.04 -1.82", "H -2.10 2.26 -1.72", "H 2.81 -2.01 -1.73", "O 1.81 0.52 -3.68", "Si 3.08 -0.39 -3.31", "Si -0.91 -2.22 -3.57", "H -3.74 0.90 -1.47"]}}, "states_in_HSE06+D3(BJ)": {"flat": {"moment_of_the_cell_muB": 14.0, "highest_filled_and_lowest_empty_level_on_the_mesh_from_the_vacuum_eV": [-4.06, -2.42]}, "heaped": {"moment_of_the_cell_muB": 14.0, "highest_filled_and_lowest_empty_level_on_the_mesh_from_the_vacuum_eV": [-3.76, -2.6]}, "clean slab": {"band_edges_from_the_vacuum_on_a_2x2_mesh_through_Gamma_eV": [-9.17, -1.4]}, "D3's_part_of_heaped_less_flat_which_can_jump_with_coordination_eV": 0.06}, "lone_adatom": {"binding_against_the_free_atom_eV": {"r²SCAN+rVV10": 0.81, "PBEsol": 0.77, "rev-vdW-DF2": 0.66, "HSE06+D3(BJ)": 0.57}, "in_r²SCAN+rVV10": {"each_atom's_nearest_in_the_slab_ang": ["O 2.05"], "heights_over_the_clean_slab's_highest_atom_but_H_ang": [1.07], "largest_move_of_a_slab_atom_but_H_ang": 0.45, "bader_charge_e": 0.14, "atoms'_Hirshfeld_moments_muB": [3.9], "moment_of_the_cell_muB": 4.0, "highest_filled_and_lowest_empty_level_on_the_mesh_from_the_vacuum_eV": [-4.46, -2.53]}}, "free_atom's_unpaired_electrons": {"r²SCAN+rVV10": 4.0, "PBEsol": 4.0, "rev-vdW-DF2": 4.0, "HSE06+D3(BJ)": 4.0}, "bulk_metal_cohesive_energy_eV": {"r²SCAN+rVV10": 4.88, "PBEsol": 5.66, "rev-vdW-DF2": 5.03}, "clean_slab_in_r²SCAN+rVV10": {"band_edges_from_the_vacuum_on_a_2x2_mesh_through_Gamma_eV": [-8.31, -1.59]}, "other_runs": "Those of the lone adatom, the clean slab and the other references are in this pair's record of two atoms, and each smaller cluster's in its own.", "notes_on_the_results": {"doubts": ["Under the flat cluster of 3, a slab atom over 4.5 Å away moved by 1.4 Å, so its energy may include a change of the surface itself.", "Under the flat cluster, a slab atom over 4.5 Å away moved by 1.2 Å, so its energy may include a change of the surface itself.", "Under the heaped cluster, a slab atom over 4.5 Å away moved by 1.6 Å, so its energy may include a change of the surface itself.", "With 2, 3 and 4 Fe a reacted structure lies lower in r²SCAN+rVV10, so the intact ones that the energies use are only metastable.", "The program questioned the state or energy of the lone adatom in HSE06+D3(BJ) (dispersion_reference_change)."]}, "run_times": ["relaxations with a learned potential, and not DFT, 5 runs (116 atoms): 1 to 25 s each on one shared H100.", "search for a cluster's structures on the learned potential PET-MAD-S v1.6.0 (116 atoms): 1,212 s on 8 vCPUs (AMD EPYC).", "search for a cluster's structures on the learned potential PET-OMat-S v1.0.0 (116 atoms): 1,184 s on 8 vCPUs (AMD EPYC).", "r²SCAN+rVV10 points of a first look at a cluster, in the DFT code, 9 runs (116 atoms): 183 to 769 s each on 8 vCPUs (AMD EPYC, AMD EPYC 9755, Intel Xeon).", "r²SCAN+rVV10 points of a first look at a cluster (first steps chosen on PET-MAD-S v1.6.0, corrected to them), in the DFT code, 8 runs (116 atoms): 134 to 558 s each on 8 vCPUs (AMD EPYC, AMD EPYC 9755, Intel Xeon).", "r²SCAN+rVV10 points of a first look at a cluster (first steps chosen on PET-OMat-S v1.0.0, corrected to them), in the DFT code, 5 runs (116 atoms): 288 to 1,167 s each on 8 vCPUs (AMD EPYC 9755, Intel Xeon).", "r²SCAN+rVV10 points that relax a cluster, in the DFT code, 6 runs (116 atoms): 292 to 1,112 s each on 8 vCPUs (AMD EPYC, Intel Xeon).", "r²SCAN+rVV10 points that relax a cluster (first steps chosen on PET-OMat-S v1.0.0, corrected to them), in the DFT code (116 atoms): 786 s on 8 vCPUs (Intel Xeon).", "r²SCAN+rVV10 points that relax a cluster (first steps chosen on PET-MAD-S v1.6.0, corrected to them), in the DFT code, 2 runs (116 atoms): 1,981 to 2,450 s each on 8 vCPUs (AMD EPYC, Intel Xeon).", "r²SCAN+rVV10 points that relax a cluster, with the search for lower states, in the DFT code, 4 runs (116 atoms): 753 to 5,169 s each on 16 vCPUs (AMD EPYC, Intel Xeon).", "r²SCAN+rVV10 points that relax a cluster, with the search for lower states (first steps chosen on PET-MAD-S v1.6.0, corrected to them), in the DFT code (116 atoms): 715 s on 16 vCPUs (AMD EPYC).", "PBEsol points that relax a cluster, with the search for lower states, in the DFT code, 2 runs (116 atoms): 271 to 617 s each on 16 vCPUs (AMD EPYC).", "rev-vdW-DF2 points that relax a cluster, with the search for lower states, in the DFT code, 2 runs (116 atoms): 943 to 1,284 s each on 16 vCPUs (Intel Xeon).", "HSE06+D3(BJ) single point of a cluster on its slab, with the search for lower states, in the DFT code, 2 runs (116 atoms): 302 to 344 s each on one H100.", "r²SCAN+rVV10 single points of a cluster lifted off its slab, with the search for lower states, in the DFT code, 2 runs (4 atoms): 358 to 361 s each on 8 vCPUs (AMD EPYC)."]}